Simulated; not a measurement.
{"formula": "RaMg2RuH8", "space_group": "P4_2/mmc", "property": "orbital make-up of the electronic states", "method": {"name": "r²SCAN, with Löwdin's projections of the states", "program": "our DFT code", "known_error": "In our tests on 61 crystals, our DFT code and VASP agreed within 0.05 eV on a centre and 1 point on a share nine times in ten, but another choice of orbitals often changes a share by 10 to 60% of itself, and typically moves a centre by 0.1 eV, or by 0.3 for an early metal's d and 0.7 for a metal's p."}, "notes": ["Our DFT code projects the states on free atoms' orbitals, made orthogonal by Löwdin's method, and our own script averages over energy, so counts and shares are approximate.", "A shell's centre is the mean energy of the middle 80% of its filled states, over all its element's atoms, and its marks are the means around their 10% and 90% points. Its count includes its share of the bonds, so a formally empty shell has one too.", "Energies are from the valence-band top, and states are counted down to −12 eV. A shell may have gaps between its marks, so its centre is a mean and needn't be a level. Weight in a distant band can pull a mark far out, and the centre too.", "The shares of the highest filled and the lowest empty state are means over any states that are degenerate with them. Those within 0.3 eV can differ, since a flatter band nearby can outweigh that state.", "The rest of the states lies in shells that aren't named, such as most elements' outer s, or in no orbital, as between the atoms. Most metals' empty p shells aren't projected on, so their neighbours' counts and shares take in part of that weight.", "The empty d shell of Ra is projected on for the shares, and not for the counts.", "The d shell of Ra is wide enough to take in part of the neighbours' states, so its weight in the filled states can be too high.", "The values leave out spin–orbit coupling.", "The remaining notes are on the crystal's structure and ground state.", "Nearly all the compounds of Ra from which the hull is built are copies of like elements' compounds, so a missing competing phase is likelier than usual.", "The gap in r²SCAN is typically 20 to 30% too narrow, by our tests."], "values": {"filled_shells": {"Ru 4d": {"electrons_per_atom": 7.8, "centre_eV": -1.14, "lower_mark_eV": -4.3, "upper_mark_eV": -0.1}, "H 1s": {"electrons_per_atom": 1.4, "centre_eV": -2.88, "lower_mark_eV": -5.3, "upper_mark_eV": -1.1}}, "shares_within_0.3_eV_of_the_valence_band_top_percent": {"Ru 4d": 89, "H 1s": 7, "Ra 6d": 2, "the rest": 3}, "shares_within_0.3_eV_of_the_conduction_band_bottom_percent": {"Ra 6d": 45, "Ru 4d": 38, "H 1s": 10, "the rest": 7}, "shares_of_the_highest_filled_state_percent": {"Ru 4d": 93, "H 1s": 5, "the rest": 2}, "shares_of_the_lowest_empty_state_percent": {"Ra 6d": 47, "Ru 4d": 40, "H 1s": 8, "the rest": 5}}, "structure": {"cell": {"a": 5.02, "c": 10.868}, "sites": [["Ra", "2c", 0, 0.5, 0], ["Mg", "4i", 0, 0.5, 0.3589], ["Ru", "2e", 0, 0, 0.25], ["H", "4g", 0, 0, 0.0958], ["H", "4k", 0.2442, 0.5, 0.5], ["H", "8n", 0.24, 0.24, 0.25]], "relaxed_in": "r²SCAN", "starting_structure": "a guess, made by putting other elements into another crystal's structure, with its cell estimated from like compounds, by learned potentials and a fit to DFT's volumes"}, "ground_state": {"method": "r²SCAN", "program": "our DFT code", "energy_above_hull_meV_per_atom": 0, "magnetic_order": "none"}, "run_times": {"this_property": ["Our DFT code, r²SCAN single point with density of states, 2 runs (24 atoms, 75 k-points, 605-point k-mesh for the density of states): 17 to 18 s each on 16 vCPUs (Intel Xeon).", "Of these, the runs added for the analysis of the shells (methods run: r²SCAN) used 4.8 vCPU-minutes.", "Of these, the runs added for the analysis of the band edges (methods run: r²SCAN) used 4.5 vCPU-minutes.", "A calculation may also rest on runs that weren't added for it."]}}